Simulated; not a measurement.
{"formula": "Fr2Hf(BO3)2", "space_group": "R-3m", "property": "band gap", "method": {"name": "HSE06, without phonons or spin–orbit coupling, but for the values that name the coupling", "program": "dft", "known_error": "In our tests on crystals other than halides to which it gave 4 to 6 eV, HSE06 missed 14 measured band gaps by 0.4 eV on average, nearly always too narrow, and 28 edges of absorption by as much, either way."}, "notes": ["The change that spin–orbit coupling makes to the gap is from HSE06 made self-consistent with it.", "The remaining notes are on the crystal's structure and ground state.", "Nearly all the compounds of Fr from which the hull is built are copies of like elements' compounds, so a missing competing phase is likelier than usual."], "values": {"band_gap_eV": 4.28, "gap_type": "direct", "valence_top_at": "Γ", "conduction_bottom_at": "Γ", "least_direct_gap_eV": 4.28, "band_gap_with_spin_orbit_eV": 4.28, "least_direct_gap_with_spin_orbit_eV": 4.28}, "structure": {"cell": {"a": 5.328, "c": 24.575}, "sites": [["Fr", "6c", 0, 0, 0.2247], ["Hf", "3a", 0, 0, 0], ["B", "6c", 0, 0, 0.3806], ["O", "18h", 0.1492, 0.8508, 0.6178]], "relaxed_in": "r²SCAN", "starting_structure": "a guess, made by putting other elements into another crystal's structure, with its cell estimated from like compounds, by learned potentials and a fit to DFT's volumes"}, "ground_state": {"method": "r²SCAN", "program": "dft", "energy_above_hull_meV_per_atom": 0, "band_gap_eV": 3.32, "band_gap_with_spin_orbit_eV": 3.32, "magnetic_order": "none"}, "run_times": {"this_property": ["HSE06 single point with band energies (11 atoms, 36 k-points, bands at 1 k-point): 11 s on 16 vCPUs (Intel Xeon).", "HSE06 single point (11 atoms, 25 k-points): 13 s on 16 vCPUs (Intel Xeon).", "HSE06+SOC single point (11 atoms, 25 k-points): 2.1 min on 32 vCPUs (Intel Xeon).", "Together these used 74 vCPU-minutes."]}}